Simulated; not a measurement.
{"series": "The ideal strength of rutile-type crystals in tension along [1 0 0]", "what_changes": "the crystal", "about": "These values are gathered from the members' own records, and the series may have further members that aren't given here. A pair of members is compared in the methods that have both. The methods disagree on it if two put it in opposite orders, each by more than any stated margin, and it's otherwise too close to tell if one is within that margin. Signs are counted likewise. A percentage is null where the mean size is within the margin. Agreement between methods doesn't show that they're right.", "quantities": [{"quantity": "the peak stress, in GPa", "methods_and_checks": [{"for": ["rutile-type MgF2", "rutile-type SiO2", "rutile-type TiO2", "rutile-type GeO2", "rutile-type SnO2"], "about": "The ideal strength is the first peak of the true stress against the engineering strain, along a path that keeps the cell's periodicity and the symmetry that the load leaves. It is an upper bound for a crystal with no defects, and real ones usually fail far below it. Each functional followed its own path in VASP 6.6.1 (a patched build), but any value of HSE06's is an estimate from a single point. On the cases calculated so far, the main method missed its check against published measurements, most of them taken from abstracts or at second hand: the limit in tension should be at least the strength of the best whiskers, nanowires and sheets, and was 2.4 times that at the median of 31 axes. But it was over 10% below in 5, mostly fcc metals along [1 1 0], whose measurements are themselves doubtful. Over all, the order was right in 84% of the pairs whose measurements differ by over 30%."}, {"for": ["rutile-type RuO2", "rutile-type IrO2"], "about": "The ideal strength is the first peak of the true stress against the engineering strain, along a path that keeps the cell's periodicity and the symmetry that the load leaves. It is an upper bound for a crystal with no defects, and real ones usually fail far below it. Each functional followed its own path in VASP 6.6.1 (a patched build). On the cases calculated so far, the main method missed its check against published measurements, most of them taken from abstracts or at second hand: the limit in tension should be at least the strength of the best whiskers, nanowires and sheets, and was 2.4 times that at the median of 31 axes. But it was over 10% below in 5, mostly fcc metals along [1 1 0], whose measurements are themselves doubtful. Over all, the order was right in 84% of the pairs whose measurements differ by over 30%."}], "members": [{"member": "rutile-type MgF2", "r2SCAN": 16.9, "PBEsol": 15.1, "RPBE": 10.8, "HSE06": 15.5}, {"member": "rutile-type SiO2", "note": "In r²SCAN the path becomes unstable at about 10.9% strain and 29.5 GPa, which is 82% of its highest stress, by a soft phonon at q = (0, 0, 0.5). Beyond that the crystal would leave this path. It may fail there, or turn into a less symmetric form that carries more, which wasn't followed.", "r2SCAN": 36.0, "PBEsol": 34.9, "RPBE": 24.8, "HSE06": 35.7}, {"member": "rutile-type TiO2", "note": "In r²SCAN the path becomes unstable at about 1.86% strain and 2.9 GPa, which is 9% of its highest stress, by a soft phonon at Γ. Beyond that the crystal would leave this path. It may fail there, or turn into a less symmetric form that carries more, which wasn't followed.", "r2SCAN": 33.2, "PBEsol": 32.3, "RPBE": 24.4, "HSE06": 33.2}, {"member": "rutile-type GeO2", "note": "In r²SCAN the path becomes unstable at about 12.9% strain and 22.8 GPa, which is 84% of its highest stress, by a soft phonon at q = (0, 0, 0.5). Beyond that the crystal would leave this path. It may fail there, or turn into a less symmetric form that carries more, which wasn't followed.", "r2SCAN": 27.2, "PBEsol": 24.6, "RPBE": 16.3, "HSE06": 26.6}, {"member": "rutile-type RuO2", "note": "In r²SCAN the path becomes unstable at about 15.4% strain and 27.8 GPa, which is 60% of its highest stress, by a soft phonon at q = (0.5, 0.5, 0.5). Beyond that the crystal would leave this path. It may fail there, or turn into a less symmetric form that carries more, which wasn't followed. At the highest stress, r²SCAN has a state with moments of up to 1.37 μB that is 21.0 meV an atom lower. On the same structure its stress is about 42.7 GPa, against 46.5 without spin. That order isn't included.", "r2SCAN": 46.5, "PBEsol": 46.6, "RPBE": 35.7}, {"member": "rutile-type SnO2", "note": "In r²SCAN the path becomes unstable at about 23.1% strain and 25.7 GPa, which is 96% of its highest stress, by a soft phonon at q = (0, 0, 0.5). Beyond that the crystal would leave this path. It may fail there, or turn into a less symmetric form that carries more, which wasn't followed.", "r2SCAN": 26.7, "PBEsol": 24.4, "RPBE": 18.2, "HSE06": 27.1}, {"member": "rutile-type IrO2", "note": "At the highest stress, r²SCAN has a state with moments of up to 0.64 μB that is 13.5 meV an atom lower. On the same structure its stress is about 51.4 GPa, against 54.3 without spin.", "r2SCAN": 54.3, "PBEsol": 51.2, "RPBE": 41.7}], "agreement": {"margin": 0.2, "all methods": {"on_each_member's_sign": {"agree": 7, "disagree": 0}, "on_each_pair's_order": {"agree": 20, "disagree": 1}}, "PBEsol against r2SCAN": {"on_each_member's_sign": {"agree": 7, "disagree": 0}, "on_each_pair's_order": {"agree": 20, "disagree": 0, "too_close_to_tell": 1}, "mean_difference": -1.67, "mean_absolute_difference_as_percent_of_the_mean_size": 4.9, "mean_absolute_difference_in_changes_between_members_as_percent_of_their_mean_size": 8.8}, "RPBE against r2SCAN": {"on_each_member's_sign": {"agree": 7, "disagree": 0}, "on_each_pair's_order": {"agree": 20, "disagree": 1}, "mean_difference": -9.84, "mean_absolute_difference_as_percent_of_the_mean_size": 28.6, "mean_absolute_difference_in_changes_between_members_as_percent_of_their_mean_size": 16.8}, "HSE06 against r2SCAN": {"on_each_member's_sign": {"agree": 5, "disagree": 0}, "on_each_pair's_order": {"agree": 9, "disagree": 1}, "mean_difference": -0.38, "mean_absolute_difference_as_percent_of_the_mean_size": 1.9, "mean_absolute_difference_in_changes_between_members_as_percent_of_their_mean_size": 9.4}}}, {"quantity": "the strain at the peak, in per cent", "methods_and_checks": [{"for": ["rutile-type MgF2", "rutile-type SiO2", "rutile-type TiO2", "rutile-type GeO2", "rutile-type SnO2"], "about": "The ideal strength is the first peak of the true stress against the engineering strain, along a path that keeps the cell's periodicity and the symmetry that the load leaves. It is an upper bound for a crystal with no defects, and real ones usually fail far below it. Each functional followed its own path in VASP 6.6.1 (a patched build), but any value of HSE06's is an estimate from a single point. On the cases calculated so far, the main method missed its check against published measurements, most of them taken from abstracts or at second hand: the limit in tension should be at least the strength of the best whiskers, nanowires and sheets, and was 2.4 times that at the median of 31 axes. But it was over 10% below in 5, mostly fcc metals along [1 1 0], whose measurements are themselves doubtful. Over all, the order was right in 84% of the pairs whose measurements differ by over 30%."}, {"for": ["rutile-type RuO2", "rutile-type IrO2"], "about": "The ideal strength is the first peak of the true stress against the engineering strain, along a path that keeps the cell's periodicity and the symmetry that the load leaves. It is an upper bound for a crystal with no defects, and real ones usually fail far below it. Each functional followed its own path in VASP 6.6.1 (a patched build). On the cases calculated so far, the main method missed its check against published measurements, most of them taken from abstracts or at second hand: the limit in tension should be at least the strength of the best whiskers, nanowires and sheets, and was 2.4 times that at the median of 31 axes. But it was over 10% below in 5, mostly fcc metals along [1 1 0], whose measurements are themselves doubtful. Over all, the order was right in 84% of the pairs whose measurements differ by over 30%."}], "members": [{"member": "rutile-type MgF2", "r2SCAN": 27.5, "PBEsol": 25.0, "RPBE": 22.5}, {"member": "rutile-type SiO2", "note": "In r²SCAN the path becomes unstable at about 10.9% strain and 29.5 GPa, which is 82% of its highest stress, by a soft phonon at q = (0, 0, 0.5). Beyond that the crystal would leave this path. It may fail there, or turn into a less symmetric form that carries more, which wasn't followed.", "r2SCAN": 20.0, "PBEsol": 20.0, "RPBE": 17.5}, {"member": "rutile-type TiO2", "note": "In r²SCAN the path becomes unstable at about 1.86% strain and 2.9 GPa, which is 9% of its highest stress, by a soft phonon at Γ. Beyond that the crystal would leave this path. It may fail there, or turn into a less symmetric form that carries more, which wasn't followed.", "r2SCAN": 27.5, "PBEsol": 27.5, "RPBE": 25.0}, {"member": "rutile-type GeO2", "note": "In r²SCAN the path becomes unstable at about 12.9% strain and 22.8 GPa, which is 84% of its highest stress, by a soft phonon at q = (0, 0, 0.5). Beyond that the crystal would leave this path. It may fail there, or turn into a less symmetric form that carries more, which wasn't followed.", "r2SCAN": 22.5, "PBEsol": 22.5, "RPBE": 17.5}, {"member": "rutile-type RuO2", "note": "In r²SCAN the path becomes unstable at about 15.4% strain and 27.8 GPa, which is 60% of its highest stress, by a soft phonon at q = (0.5, 0.5, 0.5). Beyond that the crystal would leave this path. It may fail there, or turn into a less symmetric form that carries more, which wasn't followed. At the highest stress, r²SCAN has a state with moments of up to 1.37 μB that is 21.0 meV an atom lower. On the same structure its stress is about 42.7 GPa, against 46.5 without spin. That order isn't included.", "r2SCAN": 27.5, "PBEsol": 28.8, "RPBE": 25.0}, {"member": "rutile-type SnO2", "note": "In r²SCAN the path becomes unstable at about 23.1% strain and 25.7 GPa, which is 96% of its highest stress, by a soft phonon at q = (0, 0, 0.5). Beyond that the crystal would leave this path. It may fail there, or turn into a less symmetric form that carries more, which wasn't followed.", "r2SCAN": 27.5, "PBEsol": 27.5, "RPBE": 25.0}, {"member": "rutile-type IrO2", "note": "At the highest stress, r²SCAN has a state with moments of up to 0.64 μB that is 13.5 meV an atom lower. On the same structure its stress is about 51.4 GPa, against 54.3 without spin.", "r2SCAN": 32.5, "PBEsol": 30.0, "RPBE": 27.5}], "agreement": {"margin": 2.0, "all methods": {"on_each_member's_sign": {"agree": 7, "disagree": 0}, "on_each_pair's_order": {"agree": 13, "disagree": 0, "too_close_to_tell": 8}}, "PBEsol against r2SCAN": {"on_each_member's_sign": {"agree": 7, "disagree": 0}, "on_each_pair's_order": {"agree": 14, "disagree": 0, "too_close_to_tell": 7}, "mean_difference": -0.529, "mean_absolute_difference_as_percent_of_the_mean_size": 3.4, "mean_absolute_difference_in_changes_between_members_as_percent_of_their_mean_size": 34.5}, "RPBE against r2SCAN": {"on_each_member's_sign": {"agree": 7, "disagree": 0}, "on_each_pair's_order": {"agree": 14, "disagree": 0, "too_close_to_tell": 7}, "mean_difference": -3.57, "mean_absolute_difference_as_percent_of_the_mean_size": 13.5, "mean_absolute_difference_in_changes_between_members_as_percent_of_their_mean_size": 31.6}}}]}